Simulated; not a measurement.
{"series": "Local modes of C_Si–K_i in α-quartz SiO₂, by charge", "what_changes": "the charge", "about": "These values are gathered from the members' own records, and the series may have further members that aren't given here. A pair of members is compared in the methods that have both. The methods disagree on it if two put it in opposite orders, each by more than any stated margin, and it's otherwise too close to tell if one is within that margin. Signs are counted likewise. A percentage is null where the mean size is within the margin. Agreement between methods doesn't show that they're right.", "quantities": [{"quantity": "the harmonic wavenumber of the highest local vibrational mode of the defect's light atoms and their neighbours, in cm⁻¹", "methods_and_checks": ["Plane-wave PAW DFT in VASP, by finite displacements, in cells of 64 to 224 sites. Each method relaxes the defect itself, on one fixed lattice. A mode counts as local only outside the host's phonon bands, so a defect with none may still vibrate faster than one whose mode lies in a gap between them. Another method's value is for the mode that is highest in r²SCAN, though it may not be that method's own highest. It's r²SCAN's value times their ratio, which may be from a smaller cell or fewer k-points. A small v is a vacancy. For modes of heavier atoms, r²SCAN passed a check against 45 measured lines in semiconductors, with none in an oxide. It found no mode for one. Its harmonic values of the rest were 2.0% off on average and 9% at worst, and its changes between defects in one host were 8% off, with the right sign in 269 of the 270 that were over 3%. HSE06 was about 2% off, and PBEsol and RPBE 3 to 4% too low."], "members": [{"member": "0", "note": "In r²SCAN it lies 10% above the host's phonon bands. The light atom with the largest share is C (42%), which is nearest to O at 1.32 Å and O at 1.38 Å.", "r²SCAN": 1352.0, "HSE06": 1392.0, "PBEsol": 1342.0, "RPBE": 1320.0}, {"member": "+1", "note": "In r²SCAN it lies 2% above the host's phonon bands, but so near them that the longest longitudinal optical waves, which the cell lacks, may reach it. The light atom with the largest share is C (32%), which is nearest to O at 1.36 Å and O at 1.36 Å. It's sensitive to the cell's size.", "r²SCAN": 1256.0, "PBEsol": 1231.0, "RPBE": 1213.0}], "agreement": {"margin": 10.0, "all methods": {"on_each_member's_sign": {"agree": 2, "disagree": 0}, "on_each_pair's_order": {"agree": 1, "disagree": 0}}, "PBEsol against r²SCAN": {"on_each_member's_sign": {"agree": 2, "disagree": 0}, "on_each_pair's_order": {"agree": 1, "disagree": 0}, "mean_difference": -17.5, "mean_absolute_difference_as_percent_of_the_mean_size": 1.3, "mean_absolute_difference_in_changes_between_members_as_percent_of_their_mean_size": 15.6}, "RPBE against r²SCAN": {"on_each_member's_sign": {"agree": 2, "disagree": 0}, "on_each_pair's_order": {"agree": 1, "disagree": 0}, "mean_difference": -37.5, "mean_absolute_difference_as_percent_of_the_mean_size": 2.9, "mean_absolute_difference_in_changes_between_members_as_percent_of_their_mean_size": 11.5}}}]}